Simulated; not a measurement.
{"series": "Single impacts of Ar at 25 eV on amorphous SiO₂ with 4.1 Si–CH₃ per nm², along the normal", "what_changes": "the aim", "about": "These values are gathered from the members' own records, and the series may have further members that aren't given here. A pair of members is compared in the methods that have both. The methods disagree on it if two put it in opposite orders, each by more than any stated margin, and it's otherwise too close to tell if one is within that margin. Signs are counted likewise. A percentage is null where the mean size is within the margin. Agreement between methods doesn't show that they're right.", "quantities": [{"quantity": "the share of its energy that the projectile takes away, in %", "methods_and_checks": ["Each value is from one trajectory of a neutral atom into a slab at rest, by Born–Oppenheimer dynamics in VASP in the functional that is named. It hasn't been checked against measurements. The periodic cells are small, which can change what leaves and the damage. Such cells were tested against much larger ones with Ar, on a learned potential. Where either cell lost an atom off its top, both lost as many in about 70%. The counts of broken bonds differed by 28% of their mean. Bonds are judged by distance."], "members": [{"member": "a point 0.1 Å from the highest Si atom", "note": "In r²SCAN: The Ar is reflected, and keeps 3.46 eV (13.8% of its energy). Nothing else leaves within 548 fs. Once relaxed, atoms of the slab that have moved by over 1 Å: 3 C, 1 O and 9 H (the deepest began 1.2 Å beneath the host's top), of which 5 took a like atom's place (4 with no change of bonds, as when a group turns). The furthest move is 4.98 Å. Bonds between its remaining atoms that are broken: none. New ones: none. That is only a rearrangement, within 0.2 eV of the untouched slab's energy. Its own record lists a doubt.", "r²SCAN": 13.8}, {"member": "a point 0.1 Å from the middle of the widest gap between the top atoms", "note": "In r²SCAN: The Ar is reflected, and keeps 1.23 eV (4.9% of its energy). Nothing else leaves within 661 fs. No bond is left broken or new. Its own record lists a doubt.", "r²SCAN": 4.9, "PBEsol": 4.9, "RPBE": 7.8}, {"member": "point 1 of an evenly scattered sequence", "note": "In r²SCAN: The Ar is reflected, and keeps 1.14 eV (4.6% of its energy). Nothing else leaves within 575 fs. No bond is left broken or new. Its own record lists a doubt.", "r²SCAN": 4.6}, {"member": "point 2 of an evenly scattered sequence", "note": "In r²SCAN: The Ar is reflected, and keeps 1.96 eV (7.8% of its energy). Nothing else leaves within 525 fs. No bond is left broken or new. Its own record lists a doubt.", "r²SCAN": 7.8}]}, {"quantity": "the projectile's greatest depth beneath the host's highest atom, in Å", "methods_and_checks": ["Each value is from one trajectory of a neutral atom into a slab at rest, by Born–Oppenheimer dynamics in VASP in the functional that is named. It hasn't been checked against measurements."], "members": [{"member": "a point 0.1 Å from the highest Si atom", "note": "Its own record lists a doubt.", "r²SCAN": -0.88}, {"member": "a point 0.1 Å from the middle of the widest gap between the top atoms", "note": "Its own record lists a doubt.", "r²SCAN": 2.77, "PBEsol": 2.96, "RPBE": 3.07}, {"member": "point 1 of an evenly scattered sequence", "note": "Its own record lists a doubt.", "r²SCAN": 3.87}, {"member": "point 2 of an evenly scattered sequence", "note": "Its own record lists a doubt.", "r²SCAN": 4.8}]}, {"quantity": "the greatest kinetic energy of any of the slab's atoms, in eV", "methods_and_checks": ["Each value is from one trajectory of a neutral atom into a slab at rest, by Born–Oppenheimer dynamics in VASP in the functional that is named. It hasn't been checked against measurements."], "members": [{"member": "a point 0.1 Å from the highest Si atom", "note": "Its own record lists a doubt.", "r²SCAN": 4.12}, {"member": "a point 0.1 Å from the middle of the widest gap between the top atoms", "note": "Its own record lists a doubt.", "r²SCAN": 5.36, "PBEsol": 5.56, "RPBE": 4.1}, {"member": "point 1 of an evenly scattered sequence", "note": "Its own record lists a doubt.", "r²SCAN": 4.09}, {"member": "point 2 of an evenly scattered sequence", "note": "Its own record lists a doubt.", "r²SCAN": 3.75}]}, {"quantity": "the potential energy at the step with the greatest force on the projectile, in eV", "methods_and_checks": ["Single points in VASP on structures from one r²SCAN trajectory for each member, counted from the slab at rest and the projectile far away. All the methods share those structures, and what an impact leaves is partly chance, so their agreement doesn't make a jump between members a trend. No such energy has been checked against a measurement."], "members": [{"member": "a point 0.1 Å from the highest Si atom", "note": "Its own record lists a doubt.", "r²SCAN": 13.15, "r²SCAN+rVV10": 13.0, "PBEsol": 12.55, "RPBE": 13.81}, {"member": "a point 0.1 Å from the middle of the widest gap between the top atoms", "note": "Its own record lists a doubt.", "r²SCAN": 11.81, "r²SCAN+rVV10": 11.62, "PBEsol": 11.24, "RPBE": 12.57}, {"member": "point 1 of an evenly scattered sequence", "note": "Its own record lists a doubt.", "r²SCAN": 10.72, "r²SCAN+rVV10": 10.51, "PBEsol": 10.06, "RPBE": 11.44}, {"member": "point 2 of an evenly scattered sequence", "note": "Its own record lists a doubt.", "r²SCAN": 14.67, "r²SCAN+rVV10": 14.46, "PBEsol": 13.79, "RPBE": 15.18, "HSE06": 14.75}], "agreement": {"margin": 0.2, "all methods": {"on_each_member's_sign": {"agree": 4, "disagree": 0}, "on_each_pair's_order": {"agree": 6, "disagree": 0}}, "r²SCAN+rVV10 against r²SCAN": {"on_each_member's_sign": {"agree": 4, "disagree": 0}, "on_each_pair's_order": {"agree": 6, "disagree": 0}, "mean_difference": -0.19, "mean_absolute_difference_as_percent_of_the_mean_size": 1.5, "mean_absolute_difference_in_changes_between_members_as_percent_of_their_mean_size": 1.5}, "PBEsol against r²SCAN": {"on_each_member's_sign": {"agree": 4, "disagree": 0}, "on_each_pair's_order": {"agree": 6, "disagree": 0}, "mean_difference": -0.678, "mean_absolute_difference_as_percent_of_the_mean_size": 5.4, "mean_absolute_difference_in_changes_between_members_as_percent_of_their_mean_size": 7.5}, "RPBE against r²SCAN": {"on_each_member's_sign": {"agree": 4, "disagree": 0}, "on_each_pair's_order": {"agree": 6, "disagree": 0}, "mean_difference": 0.662, "mean_absolute_difference_as_percent_of_the_mean_size": 5.3, "mean_absolute_difference_in_changes_between_members_as_percent_of_their_mean_size": 6.1}}}]}